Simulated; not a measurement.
{"material": "amorphous Si₅₈Sr₂₃Ta₁₉ oxide", "family": "silicate, aluminate and oxynitride glasses", "design": {"Al": 0, "Mg": 0, "Sr": 23, "La": 0, "Y": 0, "Sc": 0, "Ta": 19, "Ti": 0, "nitrogen": 0}, "nominal_atomic_percent": {"Si": 20.24, "Sr": 8.03, "Ta": 6.63, "O": 65.1}, "method": "One small cell of this glass, which a learned potential quenched from the melt. r²SCAN in the DFT code relaxed the atoms without spin, in a cell whose volume the potential had set, and HSE06 was run on the result. A gap lies between a cell's highest filled and lowest empty levels at Γ, so tail and defect states count. The formation energy is from the elements' crystals and O₂ and N₂ molecules, with no correction. The quench is many orders of magnitude faster than any real melt's, and the glass has no hydrogen or pores, so a deposited film may be denser or lighter. This composition may crystallise or unmix when it is really melted.", "check_against_measurements": "None of these values has been checked against measurements.", "atoms_in_the_cell": {"O": 53, "Si": 16, "Sr": 6, "Ta": 6}, "shows_crystalline_order": false, "formation_energy_ev_per_atom": -3.029, "r2scan_gap_ev": 4.277, "hse06_gap_ev": 5.48, "relaxation": {"converged": true, "steps": 9, "energy_change_ev": -0.218, "largest_force_left_ev_per_angstrom": 0.043}, "structure_from_the_learned_potential": {"cubic_cell_side_angstrom": 10.642, "positions_angstrom": {"O": [[1.92, 0.06, 2.901], [7.207, 8.957, 0.909], [5.806, 5.011, 7.525], [2.339, 8.315, 4.925], [7.221, 3.675, 1.753], [7.196, 8.225, 4.817], [0.22, 4.375, 2.772], [4.827, 8.739, 8.937], [3.881, 0.733, 4.636], [3.062, 9.885, 7.187], [3.628, 6.095, 9.087], [1.418, 10.639, 5.441], [5.712, 2.221, 3.398], [2.463, 4.252, 7.201], [4.038, 1.0, 9.501], [1.735, 2.291, 4.404], [9.225, 5.345, 0.935], [10.248, 2.989, 0.633], [8.642, 10.302, 2.919], [2.155, 8.286, 9.297], [8.159, 3.704, 9.364], [4.505, 7.348, 6.552], [9.14, 6.595, 5.793], [0.503, 10.477, 0.812], [10.305, 8.81, 9.414], [7.455, 3.491, 6.103], [4.886, 7.733, 1.435], [3.009, 9.737, 0.542], [9.932, 3.751, 5.313], [4.979, 2.825, 5.891], [6.265, 9.967, 3.256], [8.445, 5.222, 3.471], [7.033, 1.048, 1.377], [6.431, 6.885, 9.922], [8.757, 1.392, 4.928], [2.864, 6.439, 3.244], [4.982, 2.612, 0.839], [5.513, 5.105, 4.868], [1.252, 5.797, 5.221], [8.75, 9.371, 6.142], [9.477, 2.161, 7.36], [0.8, 8.509, 7.02], [9.451, 0.718, 9.699], [1.248, 5.174, 0.326], [0.208, 7.117, 3.474], [1.348, 0.227, 8.996], [0.585, 6.337, 8.61], [3.127, 3.463, 9.788], [2.544, 1.657, 0.965], [0.495, 3.554, 8.825], [7.251, 7.417, 7.441], [6.332, 0.579, 5.52], [6.998, 6.403, 1.747]], "Si": [[5.981, 4.21, 6.101], [7.253, 10.174, 1.986], [2.302, 0.809, 4.297], [6.22, 2.393, 1.845], [0.033, 4.507, 1.152], [1.687, 7.01, 4.167], [3.703, 2.194, 10.568], [7.93, 5.131, 1.959], [2.05, 0.138, 1.28], [1.95, 9.273, 6.181], [8.095, 7.826, 6.123], [5.254, 1.586, 4.845], [0.067, 10.354, 9.859], [6.308, 7.542, 0.768], [8.847, 2.683, 5.955], [0.781, 7.936, 8.542]], "Sr": [[1.422, 1.983, 7.127], [5.096, 7.383, 3.998], [2.758, 7.126, 0.835], [10.225, 1.794, 2.896], [3.105, 4.314, 4.751], [8.571, 6.038, 9.026]], "Ta": [[7.734, 10.215, 4.705], [5.225, 6.864, 8.11], [3.369, 9.847, 9.12], [9.581, 2.632, 9.356], [10.057, 5.505, 4.448], [2.116, 4.847, 8.886]]}}, "structure_relaxed_by_dft": {"cubic_cell_side_angstrom": 10.642, "positions_angstrom": {"O": [[1.975, 10.641, 2.848], [7.223, 8.955, 0.962], [5.734, 4.996, 7.483], [2.384, 8.251, 4.941], [7.228, 3.665, 1.807], [7.181, 8.248, 4.85], [0.201, 4.397, 2.805], [4.822, 8.726, 8.972], [3.882, 0.729, 4.598], [3.109, 9.835, 7.165], [3.597, 6.086, 9.002], [1.456, 10.592, 5.403], [5.71, 2.201, 3.403], [2.446, 4.192, 7.208], [4.054, 1.022, 9.487], [1.701, 2.224, 4.321], [9.205, 5.347, 0.983], [10.242, 3.002, 0.65], [8.649, 10.291, 2.966], [2.186, 8.322, 9.281], [8.219, 3.766, 9.408], [4.624, 7.393, 6.569], [9.16, 6.632, 5.793], [0.531, 10.455, 0.774], [10.307, 8.802, 9.377], [7.412, 3.525, 6.055], [4.89, 7.762, 1.45], [3.065, 9.753, 0.496], [9.927, 3.744, 5.363], [4.935, 2.82, 5.848], [6.273, 9.966, 3.302], [8.43, 5.267, 3.511], [7.046, 1.033, 1.409], [6.451, 6.915, 9.945], [8.745, 1.414, 4.939], [2.849, 6.429, 3.215], [4.983, 2.601, 0.861], [5.447, 5.115, 4.835], [1.275, 5.739, 5.208], [8.744, 9.373, 6.177], [9.39, 2.18, 7.388], [0.825, 8.505, 7.006], [9.423, 0.719, 9.749], [1.206, 5.191, 0.335], [0.198, 7.123, 3.538], [1.315, 0.257, 8.946], [0.626, 6.354, 8.579], [3.135, 3.498, 9.821], [2.541, 1.655, 0.941], [0.484, 3.559, 8.834], [7.271, 7.365, 7.452], [6.32, 0.576, 5.554], [6.965, 6.401, 1.78]], "Si": [[5.92, 4.211, 6.059], [7.262, 10.164, 2.031], [2.309, 0.758, 4.244], [6.23, 2.377, 1.859], [0.02, 4.517, 1.183], [1.69, 6.965, 4.178], [3.709, 2.204, 10.559], [7.912, 5.141, 1.991], [2.075, 0.126, 1.225], [1.986, 9.24, 6.17], [8.088, 7.832, 6.143], [5.252, 1.566, 4.842], [0.055, 10.369, 9.821], [6.306, 7.552, 0.786], [8.797, 2.701, 5.971], [0.82, 7.953, 8.533]], "Sr": [[1.297, 2.007, 7.031], [5.075, 7.442, 3.988], [2.772, 7.136, 0.811], [10.208, 1.818, 2.885], [3.096, 4.264, 4.599], [8.662, 6.138, 9.153]], "Ta": [[7.734, 10.227, 4.742], [5.272, 6.822, 8.105], [3.412, 9.859, 9.096], [9.582, 2.636, 9.379], [10.044, 5.509, 4.482], [2.112, 4.833, 8.863]]}}, "run_times": ["a learned potential's quench at 7 K/ps in LAMMPS, 4 melts to a run, 4 runs (398 to 402 atoms): 2,687 to 4,129 s each on 4 vCPUs (AMD EPYC).", "a learned potential's quench of 6 small cells in LAMMPS (81 atoms): 220 s on 4 vCPUs (AMD EPYC).", "r²SCAN relaxation, 6 runs (79 to 81 atoms): 52 to 96 s each on 16 vCPUs (Intel Xeon).", "r²SCAN single point, 6 runs (79 to 81 atoms): 6 to 24 s each on 16 vCPUs (AMD EPYC, Intel Xeon).", "HSE06 single point, 6 runs (79 to 81 atoms): 14 to 35 s each on 16 vCPUs (AMD EPYC, Intel Xeon)."]}